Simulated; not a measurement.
{"property": "how strain changes a point defect's energies", "host": "β-Ga2O3", "formula": "Ga2O3", "defect": "Ti on a site of Ga paired with Zn on a site of Ga", "symbol": "Ti_Ga–Zn_Ga", "method": "Plane-wave PAW DFT, in a supercell of 170 sites with one k-point away from Γ, Gaussian smearing of 0.01 eV and no symmetry, at 0 K and without vibrations, dispersion or spin–orbit coupling. Each charge starts from its own lowest site, structure and spin, which a search of many sites, rebonded shapes and random moves had found in r²SCAN and HSE06, without strain and with an older build. HSE06 relaxed the atoms to 0.005 eV/Å without strain, and to 0.01 at each strain of the series. DD-r²SCAN and r²SCAN each moved the atoms again, without strain. Each method has its own lattice and elastic constants, and its cutoff's middle is 510 eV in HSE06, 570 eV in DD-r²SCAN and 570 eV in r²SCAN. DD-r²SCAN is a dielectric-dependent global hybrid on r²SCAN, whose 26.5% of exact exchange is the inverse of r²SCAN's optical permittivity. G₀W₀ gives only the slope of the host's gap, on r²SCAN's orbitals and lattice and among 4×2×2 k-points, and warned that its gap or screening isn't converged. Each relaxed cell was searched for lower electronic states, with an open shell's net spin held. A strained one starts from the unstrained structure and magnetic order, so another form may come lower under strain. Dipoles come from the stress less the perfect supercell's, averaged over the defect's own symmetry. Charged formation energies have Kumagai and Oba's correction, with r²SCAN's static permittivity and its slope in the strain. Their dipoles take the band edge's own slope, in place of the program's estimated offset.", "known_error": "Against measurements, and as a share of their mean size, HSE06 missed the volumes of 12 dopants in Si, Ge, GaAs and diamond by 20% on average, the pressure shifts of 16 levels in Si, Ge, GaAs and InP by 19%, and the traceless dipoles of 6 defects in Si and diamond by 26%, with every clear sign right. Most of those levels' shifts are largely the band's own. No other host was checked, and so no oxide or nitride.", "definitions": "Strain and stress are positive in tension. The conventional cell's a lies along x and its b in the plane of x and y, and tensors are listed as xx, yy, zz, yz, xz and xy. The elastic dipole is minus the formation energy's slope in the strain, with the atoms' chemical potentials fixed. The relaxation volume is that energy's slope in the pressure, where 1 Å³ is 6.24 meV/GPa. It's the crystal's change of volume at a fixed number of sites. An atom's listed neighbours are only its nearest, and may leave out bonds that are over about a tenth longer. A charged defect's values depend on where its electrons go, and have the Fermi level tied to the valence band's top unless they name the conduction band. Where a strain splits either edge, dipoles and slopes take its mean, while the series takes the highest valence state and the lowest conduction one. Under biaxial strain the crystal is a film on the named plane with a free face, and under uniaxial stress a bar along the named direction with free sides, both by linear elasticity. The values hold only for the printed form and its copies under the host's symmetry. Any form on an unlike site or along an unlike bond wasn't strained, though it can lie close in energy and have slopes of the other sign.", "notes": ["By the search it can also take the charge +2, at which it wasn't strained.", "All the methods share a supercell and k-point that needn't have the host's symmetry. Where an unpaired electron has nearly equal orbitals to choose from, that can pick one or turn the dipole."], "host_crystal": {"space_group": "C2/m", "a_b_c_Å": {"HSE06": [12.279, 3.042, 5.808], "DD-r²SCAN": [12.163, 3.017, 5.77], "r²SCAN": [12.256, 3.04, 5.809]}, "β_in_HSE06_degrees": 103.8, "volume_per_atom_Å3": {"HSE06": 10.53, "DD-r²SCAN": 10.28, "r²SCAN": 10.51}, "bulk_modulus_GPa": {"HSE06": 181, "DD-r²SCAN": 197, "r²SCAN": 181}, "elastic_constants_in_HSE06_GPa": {"C11": 246, "C12": 127, "C13": 135, "C15": -19, "C22": 357, "C23": 81, "C25": 14, "C33": 358, "C35": 8, "C44": 52, "C46": 18, "C55": 76, "C66": 99}, "band_gap_eV": {"HSE06": 4.19, "DD-r²SCAN": 5.74, "r²SCAN": 3.02}, "gap_under_pressure_meV_per_GPa": {"HSE06": 46.3, "DD-r²SCAN": 44.7, "r²SCAN": 45.0, "G₀W₀": 53.8}, "dipole_to_add_per_unit_charge_for_the_conduction_band_in_HSE06_eV": [8.4, 7.8, 9.0, 0.0, -0.6, 0.0]}, "states": [{"charge": 1, "net_spin_μB": 1, "structure_in_HSE06": {"point_group_within_0.04_Å": "1", "in_words": "One Zn has 4 O at 1.90 to 1.99 Å, and lies on a site of Ga, which in the perfect crystal has 4 neighbours at a mean 1.84 Å. One Ti has 6 O at 1.81 to 2.14 Å, and lies on a site of Ga, which in the perfect crystal has 6 neighbours at a mean 2.00 Å. The largest moments, in μB, are 0.67 on O.", "nearest_atoms_Å": ["Zn -0.03 0.72 -1.46", "Ti 0.03 -0.72 1.46", "O 0.33 0.74 0.45", "O 0.33 -2.22 0.37", "O 1.35 0.78 -2.77", "O -1.14 -0.80 -1.68", "O -1.89 -0.74 1.22", "O -1.07 2.37 -1.85", "O 1.90 -0.74 2.20", "O -0.14 -2.25 2.95", "O -0.14 0.77 2.97"]}, "Bader_charges_and_volumes_in_HSE06": "Zn +1.36 e and 10.0 Å³; Ti +2.43 e and 6.8 Å³; the perfect host's Ga +2.01 e and 7.7 Å³; the perfect host's O -1.34 e and 12.4 Å³", "elastic_dipole_eV": {"HSE06": [7.9, 5.7, 2.8, -0.5, 0.3, 0.2], "DD-r²SCAN": [8.2, 6.2, 4.6, -0.3, 0.4, 0.2], "r²SCAN": [6.1, 5.1, 2.9, -0.4, 0.5, 0.1]}, "relaxation_volume_Å3": {"HSE06": 5.2, "DD-r²SCAN": 5.4, "r²SCAN": 4.4}, "relaxation_volume_with_the_Fermi_level_at_the_conduction_band_Å3": {"HSE06": 12.6, "DD-r²SCAN": 12.6, "r²SCAN": 11.6}, "slopes_of_the_formation_energy": {"meV_per_%_of_biaxial_strain": {"(0 0 1)": {"HSE06": -119, "DD-r²SCAN": -115, "r²SCAN": -95}}, "meV_per_%_of_strain_under_uniaxial_stress": {"[1 0 0]": {"HSE06": -54, "DD-r²SCAN": -51, "r²SCAN": -38}}}}, {"charge": 0, "net_spin_μB": 0, "structure_in_HSE06": {"point_group_within_0.1_Å": "1", "in_words": "One Zn has 6 O at 1.99 to 2.28 Å, and lies on a site of Ga, which in the perfect crystal has 6 neighbours at a mean 2.00 Å. One Ti has 6 O at 1.80 to 2.16 Å, and lies on a site of Ga, which in the perfect crystal has 6 neighbours at a mean 2.00 Å.", "nearest_atoms_Å": ["Zn 0.00 -1.53 0.01", "Ti 0.00 1.53 -0.01", "O 0.35 0.22 -1.20", "O 0.29 3.08 -1.12", "O -1.91 1.57 -0.30", "O -1.96 -1.45 -0.33", "O 0.41 -3.09 -1.17", "O -0.15 0.21 1.48", "O 1.90 1.61 0.68", "O 1.93 -1.43 0.77", "O -0.14 -3.09 1.49", "O -0.16 3.12 1.44"]}, "Bader_charges_and_volumes_in_HSE06": "Zn +1.40 e and 8.6 Å³; Ti +2.44 e and 6.8 Å³", "elastic_dipole_eV": {"HSE06": [5.0, 5.8, 5.4, 0.3, 0.2, 0.1], "DD-r²SCAN": [5.5, 6.5, 5.9, 0.2, 0.2, 0.1], "r²SCAN": [5.0, 5.7, 5.4, 0.4, 0.1, 0.1]}, "relaxation_volume_Å3": {"HSE06": 4.7, "DD-r²SCAN": 4.8, "r²SCAN": 4.7}, "slopes_of_the_formation_energy": {"meV_per_%_of_biaxial_strain": {"(0 0 1)": {"HSE06": -76, "DD-r²SCAN": -84, "r²SCAN": -73}}, "meV_per_%_of_strain_under_uniaxial_stress": {"[1 0 0]": {"HSE06": -16, "DD-r²SCAN": -18, "r²SCAN": -16}}}}, {"charge": -1, "net_spin_μB": 1, "structure_in_HSE06": {"point_group_within_0.04_Å": "1", "in_words": "One Zn has 4 O at 1.91 to 1.96 Å, and lies on a site of Ga, which in the perfect crystal has 4 neighbours at a mean 1.84 Å. One Ti has 6 O at 1.88 to 2.15 Å, and lies on a site of Ga, which in the perfect crystal has 6 neighbours at a mean 2.00 Å. The largest moments, in μB, are 0.88 on Ti.", "nearest_atoms_Å": ["Ti 1.45 0.77 0.31", "Zn -1.44 -0.77 -0.30", "O -0.41 0.85 0.00", "O -1.90 -0.75 -2.16", "O -0.37 -2.34 0.01", "O -2.82 -0.75 1.08", "O 1.88 -0.82 -0.87", "O 1.88 2.37 -0.87", "O 3.41 0.77 1.02", "O 1.34 -0.82 1.75", "O 1.35 2.37 1.74"]}, "Bader_charges_and_volumes_in_HSE06": "Zn +1.35 e and 10.0 Å³; Ti +2.08 e and 8.0 Å³", "elastic_dipole_eV": {"HSE06": [6.8, 8.2, 7.2, -0.2, -0.6, -0.3], "DD-r²SCAN": [7.4, 9.0, 8.1, -0.2, -0.6, -0.4], "r²SCAN": [7.0, 8.4, 6.9, -0.1, -0.4, -0.3]}, "relaxation_volume_Å3": {"HSE06": 6.4, "DD-r²SCAN": 6.5, "r²SCAN": 6.5}, "relaxation_volume_with_the_Fermi_level_at_the_conduction_band_Å3": {"HSE06": -1.0, "DD-r²SCAN": -0.6, "r²SCAN": -0.7}, "slopes_of_the_formation_energy": {"meV_per_%_of_biaxial_strain": {"(0 0 1)": {"HSE06": -105, "DD-r²SCAN": -112, "r²SCAN": -110}}, "meV_per_%_of_strain_under_uniaxial_stress": {"[1 0 0]": {"HSE06": -19, "DD-r²SCAN": -20, "r²SCAN": -21}}}}], "levels": [{"transition": "(+1/0)", "notes": ["These charges' lowest forms are different centres, on unlike sites, along unlike axes or with their parts exchanged. So this level and its shifts hold only if the defect can move from one to the other."], "above_the_valence_band_eV": {"HSE06": 0.62, "DD-r²SCAN": 1.3, "r²SCAN": 0.0}, "growth_of_its_distance_from_the_valence_band_meV_per_GPa": {"HSE06": -3, "DD-r²SCAN": -4, "r²SCAN": 2}, "growth_of_its_distance_from_the_conduction_band_meV_per_GPa": {"HSE06": 49, "DD-r²SCAN": 48, "r²SCAN": 43}}, {"transition": "(0/-1)", "notes": ["These charges' lowest forms are different centres, on unlike sites, along unlike axes or with their parts exchanged. So this level and its shifts hold only if the defect can move from one to the other.", "In r²SCAN it lies outside the gap."], "above_the_valence_band_eV": {"HSE06": 4.06, "DD-r²SCAN": 4.65, "r²SCAN": 3.48}, "growth_of_its_distance_from_the_valence_band_meV_per_GPa": {"HSE06": 11, "DD-r²SCAN": 11, "r²SCAN": 11}, "growth_of_its_distance_from_the_conduction_band_meV_per_GPa": {"HSE06": 36, "DD-r²SCAN": 34, "r²SCAN": 34}}], "agreement_of_the_methods": "Each of the defect's volumes and slopes has 3 methods. Of the 14 that aren't close to zero, they agree on every sign, and their range is a median 12% of the largest size. They agree on the order of the charges' volumes.", "series_in_HSE06": {"hydrostatic_pressure": {"volume_change_%": [-1.5, 0.0, 1.5], "pressure_GPa": [2.8, 0.0, -2.63], "band_gap_eV": [4.316, 4.19, 4.065], "charge_+1": {"change_in_formation_energy_meV": [88, 0, -87], "the_same_at_the_conduction_band_meV": [214, 0, -212], "mean_distance_from_Zn_to_its_4_nearest_O_Å": [1.924, 1.934, 1.944], "mean_distance_from_Ti_to_its_4_nearest_O_Å": [1.902, 1.907, 1.912]}, "charge_0": {"change_in_formation_energy_meV": [80, 0, -80], "mean_distance_from_Zn_to_its_5_nearest_O_Å": [2.064, 2.075, 2.087], "mean_distance_from_Ti_to_its_4_nearest_O_Å": [1.91, 1.916, 1.922]}, "charge_-1": {"change_in_formation_energy_meV": [109, 0, -109], "mean_distance_from_Zn_to_its_4_nearest_O_Å": [1.925, 1.934, 1.944], "mean_distance_from_Ti_to_its_4_nearest_O_Å": [1.998, 2.005, 2.013]}, "(+1/0)_between_different_centres_above_the_valence_band_eV": [0.61, 0.618, 0.625], "(0/-1)_between_different_centres_above_the_valence_band_eV": [4.093, 4.064, 4.034]}, "biaxial_strain_on_(0 0 1)": {"strain_%": [-2.0, -1.0, 0.0, 1.0, 2.0], "stress_GPa": [-7.17, -3.62, 0.0, 3.62, 7.17], "volume_change_per_unit_strain": 1.39, "band_gap_eV": [4.386, 4.293, 4.19, 4.038, 3.861], "rise_of_the_valence_top_beyond_its_mean_slope_meV": [-2, -1, 0, 41, 98], "charge_+1": {"change_in_formation_energy_meV": [208, 114, 0, -82, -154], "the_same_at_the_conduction_band_meV": [404, 216, 0, -234, -483], "mean_distance_from_Zn_to_its_4_nearest_O_Å": [1.919, 1.926, 1.934, 1.943, 1.952], "mean_distance_from_Ti_to_its_4_nearest_O_Å": [1.9, 1.903, 1.907, 1.912, 1.918]}, "charge_0": {"change_in_formation_energy_meV": [143, 74, 0, -77, -158], "mean_distance_from_Zn_to_its_5_nearest_O_Å": [2.056, 2.065, 2.075, 2.086, 2.098], "mean_distance_from_Ti_to_its_4_nearest_O_Å": [1.905, 1.91, 1.916, 1.921, 1.926]}, "charge_-1": {"change_in_formation_energy_meV": [191, 101, 0, -151, -325], "mean_distance_from_Zn_to_its_4_nearest_O_Å": [1.92, 1.927, 1.934, 1.943, 1.953], "mean_distance_from_Ti_to_its_4_nearest_O_Å": [1.996, 2.0, 2.005, 2.012, 2.018]}, "(+1/0)_between_different_centres_above_the_valence_band_eV": [0.553, 0.578, 0.618, 0.623, 0.614], "(0/-1)_between_different_centres_above_the_valence_band_eV": [4.111, 4.091, 4.064, 3.99, 3.897], "notes": ["At +2%, (0/-1) lies in the conduction band, so the charge -1 isn't stable in the gap there, though the supercell holds it."]}, "uniaxial_stress_along_[1 0 0]": {"strain_%": [-1.0, 0.0, 1.0], "stress_GPa": [-1.6, 0.0, 1.59], "volume_change_per_unit_strain": 0.39, "band_gap_eV": [4.221, 4.19, 4.157], "charge_+1": {"change_in_formation_energy_meV": [53, 0, -52], "the_same_at_the_conduction_band_meV": [84, 0, -85], "mean_distance_from_Zn_to_its_4_nearest_O_Å": [1.933, 1.934, 1.936], "mean_distance_from_Ti_to_its_4_nearest_O_Å": [1.904, 1.907, 1.911]}, "charge_0": {"change_in_formation_energy_meV": [16, 0, -16], "mean_distance_from_Zn_to_its_5_nearest_O_Å": [2.073, 2.075, 2.078], "mean_distance_from_Ti_to_its_4_nearest_O_Å": [1.916, 1.916, 1.916]}, "charge_-1": {"change_in_formation_energy_meV": [19, 0, -21], "mean_distance_from_Zn_to_its_4_nearest_O_Å": [1.933, 1.934, 1.936], "mean_distance_from_Ti_to_its_4_nearest_O_Å": [2.004, 2.005, 2.007]}, "(+1/0)_between_different_centres_above_the_valence_band_eV": [0.581, 0.618, 0.654], "(0/-1)_between_different_centres_above_the_valence_band_eV": [4.066, 4.064, 4.058]}}, "run_times": ["HSE06 relaxation and search for lower states of the perfect supercell, in the DFT code (170 atoms): 29 s on one H200.", "HSE06 relaxation and search for lower states, in the DFT code, 3 runs (170 atoms): 31 to 51 s each on one H100.", "HSE06 relaxations and searches for lower states under strain of the perfect supercell, in the DFT code, 2 runs (170 atoms): 53 to 57 s each on one H200.", "HSE06 relaxations and searches for lower states under strain of the perfect supercell, in the DFT code (170 atoms): 91 s on one H100.", "HSE06 relaxations and searches for lower states under strain, in the DFT code, 3 runs (170 atoms): 194 to 279 s each on one H100.", "DD-r²SCAN relaxation and search for lower states of the perfect supercell, in the DFT code (170 atoms): 42 s on one H200.", "DD-r²SCAN relaxation and search for lower states, in the DFT code, 3 runs (170 atoms): 50 to 59 s each on one H100.", "r²SCAN relaxation and search for lower states of the perfect supercell, in the DFT code (170 atoms): 139 s on 8 vCPUs (AMD EPYC).", "r²SCAN relaxation and search for lower states, in the DFT code, 3 runs (170 atoms): 310 to 603 s each on 8 vCPUs (AMD EPYC 9755, AMD EPYC 9845)."]}